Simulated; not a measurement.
{"formula": "Fr(O2)4", "space_group": "Immm", "property": "band gap", "method": {"name": "HSE06, without phonons or spin–orbit coupling, but for the values that name the coupling", "program": "dft", "known_error": "We have no test on such magnets, and in our tests on 44 magnetic insulators of 3d metals HSE06 missed the measured gap by 0.7 eV on average."}, "notes": ["The least direct gap is taken within one spin.", "HSE06's band edges were sought on its k-mesh, at points where the ground state's bands lie at or near their edges, and where its own levels pointed to a narrower gap. So a place that symmetry doesn't fix is usually taken from those bands, and is only rough.", "That is with the moments along c, and is only an estimate, since a magnet's band edges may be other states in the two methods.", "Coordinates of k are in the reciprocal axes of the conventional cell.", "The remaining notes are on the crystal's structure and ground state.", "Nearly all the compounds of Fr from which the hull is built are copies of like elements' compounds, so a missing competing phase is likelier than usual.", "r²SCAN can choose the wrong magnetic order, or give one to a crystal that really has none."], "caution": "The crystal's structure or ground state is in some doubt; see the notes after the results.", "structure": {"cell": {"a": 6.439, "b": 6.63, "c": 7.05}, "sites": [["Fr", "2a", 0, 0, 0], ["O", "8l", 0, 0.3108, 0.4117], ["O", "8m", 0.2559, 0, 0.4134]], "relaxed_in": "r²SCAN", "starting_structure": "a guess, made by putting other elements into another crystal's structure, with its cell estimated from like compounds, by learned potentials and a fit to DFT's volumes"}, "values": {"band_gap_eV": 1.04, "gap_type": "between opposite spins", "valence_top_at": "zone-boundary point k = (0, 0, 1)", "conduction_bottom_at": "near k = (0, 0.16, 0)", "least_direct_gap_eV": 1.74, "least_direct_gap_at": "Γ", "band_gap_with_spin_orbit_eV": 1.04, "sizes_of_the_largest_moments_within_atomic_spheres_μB": {"O": 0.55}}, "ground_state": {"method": "r²SCAN", "program": "dft", "energy_above_hull_meV_per_atom": 0, "band_gap_eV": 0.41, "band_gap_with_spin_orbit_eV": 0.41, "magnetic_order": "ferrimagnetic", "kind_of_order_is_decided_in_this_method": false}, "notes_on_the_results": {"notes": ["The valence top is in the majority spin, and the conduction bottom in the other.", "Spin–orbit coupling doesn't change the gap in r²SCAN on this structure, and so is taken not to change HSE06's.", "The remaining notes are on the crystal's structure and ground state.", "The crystal's relaxation began in space group C2 with 9 atoms in the primitive cell, and ended within 0.03 Å of the higher symmetry of space group Immm.", "Started from a learned potential's guess instead, DFT relaxes the crystal into another form, with space group Immm and 16.54 Å³ per atom, which is 4 meV per atom lower.", "The magnetic order is undecided, since the lowest states are too close to rank with confidence.", "The gap depends on the order: in r²SCAN and on the same k-points, another state, with opposed spins and no net moment, has a gap that is 0.12 eV narrower."]}, "run_times": {"this_property": ["HSE06 single point with band energies (9 atoms, 4×4×4 k-mesh, bands at 1 k-point, spin-polarised): 29 s on 16 vCPUs (Intel Xeon)."]}}